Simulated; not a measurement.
{"material": "Pa-3 RuTe₂(100) on P6₃/mmc MnTe(10-10)", "family": "junctions of semiconductors and insulators", "design": {"substrate": "MnTe", "film": "RuTe2", "fit": 1}, "method": "One abrupt interface between two stoichiometric slabs in vacuum, at 0 K, with the film strained to the substrate. Indices are on the axes of each space group's standard setting. Each crystal was relaxed beforehand in r²SCAN+rVV10 in VASP. The learned potential PET-MAD ranked its faces and endings, and with D3 chose the arrangement, and but for magnetic metals and some other magnets set the film's thinning and inner displacements and each slab's far face, which DFT holds as they are. r²SCAN+rVV10 in our DFT code (PAW, 480 eV, dipole correction) relaxed up to 6 Å on each side of the interface, and the same atoms of each slab alone, for up to three pairs of endings. The values are those of the pair with the highest work of separation less the cost of its two cuts, which is the potential's less what the bare slabs gain in DFT. Band edges are those of the unstrained bulk crystals in HSE06, plus any spin–orbit shift from r²SCAN in VASP, lined up by the atoms' potentials in each slab's middle, and followed to the interface along any field there.", "check_against_measurements": {"summary": "The valence offsets were compared with published measurements on 103 pairs, whatever face was measured, and the conduction offsets on 40, many of them derived from measured gaps. They were 0.91 and 0.93 eV off (root mean square). Half of the valence offsets were within 0.38 eV, but 19 missed by over 1 eV, and the worst by 3.9 eV. Sorted afterwards, those with a face that is said to be made neutral by a partly filled plane, or with a warning of a field, did no better than predicting no change, and those with a gap of over 6 eV were about 1.2 eV off. The work and the dipole are unchecked. About a fifth of the library was added after this comparison: most of its magnets, ordered alloys and semimetals, every crystal of over 24 atoms, and those with Pr, Nd or a noble gas.", "properties": {"valence offset": {"bar": "missed, with a mean error in a change of 0.92 eV, against a bar of 0.35 and 1.76 for predicting no change", "least_change_taken_as_resolved": "0.95 eV"}, "conduction offset": {"bar": "missed, with a mean error in a change of 0.70 eV, against a bar of 0.35 and 1.42 for predicting no change", "least_change_taken_as_resolved": "0.95 eV"}}}, "warnings": ["HSE06 can miss a magnet's gap by over 1 eV. It makes those of iron(III)'s and chromium(III)'s oxides too wide, and those of manganese(II)'s compounds too narrow.", "Nothing tests how far the two crystals would react in time, or whether this interface could be grown. Other faces, endings or oxygen contents can give very different values."], "caution": "Some of these results are doubtful; see the notes after them.", "substrate": {"formula": "MnTe", "space_group": "P6_3/mmc", "lattice_lengths_A": [4.113, 4.113, 6.571], "face": "(10-10)", "cells_in_the_ending": 1, "outer_planes_before_relaxing": "Te, Mn₂ at 1.2 Å, Te at 2.4 Å", "on_the_relaxed_bare_face": "each element's outermost atom lies at a depth of 0.0 Å for Te and 1.3 Å for Mn", "space_group_note": "The group is that without the spins. The cell was relaxed in a magnetic order of lower symmetry.", "hse06_gap_eV": 1.07, "r2scan_rvv10_gap_without_spin_orbit_coupling_eV": 0.75, "spin_orbit_coupling_included": true, "bare_ionisation_energy_eV": 5.25, "bare_electron_affinity_eV": 4.18}, "film": {"formula": "RuTe2", "space_group": "Pa-3", "lattice_lengths_A": [6.417, 6.417, 6.417], "face": "(100)", "cells_in_the_ending": 1, "outer_planes_before_relaxing": "Te₂, Ru₂ at 0.8 Å, Te₂ at 1.6 Å", "on_the_relaxed_bare_face": "each element's outermost atom lies at a depth of 0.0 Å for Te and 0.9 Å for Ru", "note": "The lattice lengths are the unstrained crystal's, and the bare levels the strained film's.", "hse06_gap_eV": 0.7, "r2scan_rvv10_gap_without_spin_orbit_coupling_eV": 0.26, "spin_orbit_coupling_included": true, "bare_ionisation_energy_eV": 5.58, "bare_electron_affinity_eV": 4.88}, "fit": "2 cells of RuTe₂(100) on 3 of MnTe(10-10), with [010] along [0001], in 81.1 Å² and 168 atoms; the film is strained by +2.4% and −3.9% in the plane and +0.6% along its normal", "values": {"valence_offset_eV": -0.76, "conduction_offset_eV": -1.12, "work_of_separation_J_per_m2": 0.89, "shortest_distance_across_A": 2.72, "interface_dipole_eV": -0.42, "alignment": "a broken gap (type III), with the lower conduction edge in RuTe₂ and the higher valence edge in MnTe"}, "standard_errors": {"valence_offset_eV": 0.2, "conduction_offset_eV": 0.2, "interface_dipole_eV": 0.2}, "definitions": {"valence_offset_eV": "The film's valence edge less the substrate's.", "conduction_offset_eV": "The film's conduction edge less the substrate's.", "work_of_separation_J_per_m2": "The energy to part the interface into two relaxed slabs, with the film still strained.", "shortest_distance_across_A": "The shortest distance between an atom of the substrate and one of the film.", "interface_dipole_eV": "How far joining raises the film's levels against the substrate's, from where a common vacuum level puts them.", "standard_errors": "Rough allowances for tied endings, a field in a slab, charge in r²SCAN's bands or a semimetal's gap on the k-mesh. They aren't statistical, and leave out the method's own error."}, "search": ["the learned potential PET-MAD, with D3's dispersion, relaxed 32 placings, and has a work of separation of 0.81 J/m² for this one", "MnTe ends, before relaxing and in one cell of its face, in Te, Mn₂ at 1.2 Å, Te at 2.4 Å", "RuTe₂ ends, before relaxing and in one cell of its face, in Te₂, Ru₂ at 0.8 Å, Te₂ at 1.6 Å", "the potential has no spin, and was given Mg in place of Mn"], "other_endings": [], "bonding": "shortest distance across 2.72 Å (Ru–Te, the film's atom first); contacts within 1.17 times their covalent radii and 0.7 Å of both atoms' shortest: Ru–Te 3.7 per nm² at 2.72–2.85 Å, Te–Mn 4.9 per nm² at 2.90–3.08 Å", "magnetism": ["bulk MnTe is antiferromagnetic, with 4.3 µB on Mn, which came lowest from 6 collinear starts in VASP's r²SCAN before it was relaxed, by 33 meV for each magnetic atom; longer and non-collinear orders weren't tried, and the real crystal's may differ", "in our DFT code's spheres, which differ from VASP's, its magnetic atoms nearest the interface have 4.2 to 4.4 µB on Mn, against 4.3 µB on Mn at the bare face; inside the slab they have 4.4 µB on Mn", "MnTe's cells are counted as magnetic ones, and its slab's moments needn't cancel", "MnTe's spin–orbit shifts are for one arbitrary direction of its spins", "with spins started as in the bulk, the joined cell has 0.0 µB, and its parts 0.0"], "moments_of_the_structures_atoms_bohr_magnetons": [0.0, 4.4, -4.4, -0.0, 0.0, 4.38, -4.39, -0.0, 0.0, 4.35, -4.35, -0.0, 0.0, 4.35, -4.35, -0.0, 0.0, 4.35, -4.35, 0.0, 0.0, 4.35, -4.33, -0.0, 0.03, 4.25, -4.27, -0.03, 0.0, 4.4, -4.4, -0.0, 0.0, 4.38, -4.39, -0.0, -0.0, 4.35, -4.35, -0.0, 0.0, 4.35, -4.35, -0.0, -0.0, 4.35, -4.35, -0.0, 0.0, 4.36, -4.37, 0.01, -0.02, 4.28, -4.27, 0.01, 0.0, 4.4, -4.4, -0.0, 0.0, 4.38, -4.39, -0.0, -0.0, 4.35, -4.35, -0.0, 0.0, 4.35, -4.35, 0.0, -0.0, 4.35, -4.35, -0.0, 0.0, 4.34, -4.35, -0.0, -0.01, 4.36, -4.3, 0.0, -0.0, 0.0, -0.0, 0.0, -0.0, -0.0, -0.0, -0.0, 0.0, 0.0, -0.0, 0.0, -0.0, 0.0, 0.0, -0.0, -0.0, 0.0, 0.0, 0.0, 0.0, 0.0, 0.0, 0.0, -0.0, -0.0, 0.0, -0.0, 0.0, 0.0, 0.0, 0.0, 0.0, -0.0, 0.0, -0.0, -0.0, 0.0, -0.02, -0.02, -0.01, 0.01, -0.0, 0.0, -0.0, 0.0, -0.0, -0.0, 0.0, 0.0, 0.0, -0.0, -0.0, 0.0, -0.0, -0.0, 0.0, -0.0, -0.0, 0.0, 0.0, 0.0, 0.0, -0.0, -0.0, 0.0, -0.0, -0.0, 0.0, -0.0, 0.0, -0.0, -0.0, 0.0, -0.0, 0.0, 0.0, 0.0, -0.01, 0.0, -0.0, 0.0, -0.0, 0.01], "structure": {"cell_A": [[0.0, 6.571, 0.0], [-12.338, 0.0, 0.0], [0.0, 0.0, 60.48]], "symbols": "Te Mn Mn Te Te Mn Mn Te Te Mn Mn Te Te Mn Mn Te Te Mn Mn Te Te Mn Mn Te Te Mn Mn Te Te Mn Mn Te Te Mn Mn Te Te Mn Mn Te Te Mn Mn Te Te Mn Mn Te Te Mn Mn Te Te Mn Mn Te Te Mn Mn Te Te Mn Mn Te Te Mn Mn Te Te Mn Mn Te Te Mn Mn Te Te Mn Mn Te Te Mn Mn Te Te Te Ru Ru Te Te Te Te Ru Ru Te Te Te Te Ru Ru Te Te Te Te Ru Ru Te Te Te Te Ru Ru Te Te Te Te Ru Ru Te Te Te Te Ru Ru Te Te Te Te Ru Ru Te Te Te Te Ru Ru Te Te Te Te Ru Ru Te Te Te Te Ru Ru Te Te Te Te Ru Ru Te Te Te Te Ru Ru Te Te Te Te Ru Ru Te Te", "substrate_atoms": 84, "positions_from_the_learned_potential_A": [[-6.16, 1.65, 6.83], [-8.22, 0.16, 8.23], [-8.22, 3.13, 8.23], [-6.17, 4.93, 9.3], [-8.23, 1.64, 10.7], [-6.17, 6.56, 11.86], [-6.17, 3.3, 11.85], [-4.11, 4.93, 13.1], [-6.17, 1.64, 14.29], [-8.23, 0.0, 15.48], [-8.23, 3.29, 15.48], [-6.17, 4.93, 16.66], [-8.23, 1.64, 17.85], [-6.17, 0.0, 19.04], [-6.17, 3.29, 19.04], [-4.11, 4.93, 20.23], [-6.17, 1.64, 21.41], [-8.23, 0.0, 22.6], [-8.23, 3.29, 22.6], [-6.17, 4.93, 23.79], [-8.23, 1.64, 24.97], [-6.15, 0.01, 26.16], [-6.17, 3.31, 26.19], [-4.11, 4.95, 27.43], [-6.17, 1.71, 28.61], [-8.29, 0.05, 29.82], [-8.14, 3.36, 29.68], [-6.13, 5.42, 31.03], [-2.05, 1.65, 6.83], [-4.11, 0.16, 8.23], [-4.11, 3.13, 8.23], [-2.05, 4.93, 9.3], [-4.11, 1.64, 10.7], [-2.06, 6.56, 11.86], [-2.06, 3.3, 11.85], [-0.0, 4.93, 13.1], [-2.06, 1.64, 14.29], [-4.11, 0.0, 15.48], [-4.11, 3.29, 15.48], [-2.06, 4.93, 16.66], [-4.11, 1.64, 17.85], [-2.06, 0.0, 19.04], [-2.06, 3.29, 19.04], [-0.0, 4.93, 20.23], [-2.06, 1.64, 21.41], [-4.11, 0.0, 22.6], [-4.11, 3.29, 22.6], [-2.06, 4.93, 23.79], [-4.11, 1.64, 24.97], [-2.03, 6.56, 26.23], [-2.07, 3.28, 26.22], [-12.33, 4.87, 27.51], [-1.99, 1.53, 28.71], [-3.86, 6.54, 29.97], [-4.35, 3.36, 29.86], [-2.19, 4.49, 31.11], [-10.27, 1.65, 6.83], [-12.33, 0.16, 8.23], [-12.33, 3.13, 8.23], [-10.28, 4.93, 9.3], [-0.0, 1.64, 10.7], [-10.28, 6.56, 11.86], [-10.28, 3.3, 11.85], [-8.23, 4.93, 13.1], [-10.28, 1.64, 14.29], [-12.34, 0.0, 15.48], [-12.34, 3.29, 15.48], [-10.28, 4.93, 16.66], [-12.34, 1.64, 17.85], [-10.28, 0.0, 19.04], [-10.28, 3.29, 19.04], [-8.23, 4.93, 20.23], [-10.28, 1.64, 21.41], [-12.34, 0.0, 22.6], [-12.34, 3.29, 22.6], [-10.28, 4.93, 23.79], [-12.34, 1.64, 24.97], [-10.33, 6.57, 26.2], [-10.29, 3.28, 26.21], [-8.23, 4.98, 27.36], [-10.32, 1.56, 28.68], [-0.03, 6.43, 30.1], [-12.28, 3.21, 29.9], [-10.06, 4.75, 31.05], [-0.93, 4.27, 53.64], [-4.02, 5.79, 53.65], [-6.28, 0.02, 52.65], [-3.19, 3.47, 52.65], [-5.55, 2.53, 52.04], [-2.47, 0.95, 52.04], [-2.47, 4.26, 50.38], [-5.55, 5.8, 50.38], [-3.25, 0.1, 49.58], [-6.33, 3.39, 49.58], [-4.0, 2.54, 48.75], [-0.92, 0.95, 48.75], [-0.92, 4.23, 47.18], [-4.01, 5.83, 47.18], [-6.33, 0.1, 46.36], [-3.25, 3.39, 46.35], [-5.57, 2.54, 45.52], [-2.49, 0.95, 45.52], [-2.49, 4.24, 43.96], [-5.58, 5.83, 43.96], [-3.25, 0.1, 43.13], [-6.33, 3.39, 43.13], [-4.0, 2.54, 42.29], [-0.92, 0.95, 42.3], [-0.92, 4.23, 40.73], [-4.01, 5.83, 40.73], [-6.33, 0.1, 39.9], [-3.25, 3.39, 39.9], [-5.57, 2.54, 39.07], [-2.49, 0.95, 39.07], [-2.49, 4.24, 37.5], [-5.58, 5.82, 37.5], [-3.26, 0.11, 36.67], [-6.34, 3.38, 36.65], [-4.01, 2.55, 35.84], [-0.94, 0.95, 35.88], [-0.91, 4.21, 34.32], [-4.03, 5.83, 34.26], [-6.37, 0.04, 33.5], [-3.22, 3.42, 33.52], [-5.51, 2.41, 32.63], [-2.5, 1.02, 32.66], [-7.1, 4.27, 53.64], [-10.19, 5.79, 53.65], [-0.11, 0.02, 52.65], [-9.36, 3.47, 52.65], [-11.72, 2.53, 52.04], [-8.63, 0.95, 52.04], [-8.64, 4.26, 50.38], [-11.72, 5.8, 50.38], [-9.42, 0.1, 49.58], [-0.16, 3.39, 49.58], [-10.17, 2.54, 48.75], [-7.09, 0.95, 48.75], [-7.09, 4.23, 47.18], [-10.17, 5.83, 47.18], [-0.16, 0.1, 46.36], [-9.41, 3.39, 46.35], [-11.74, 2.54, 45.52], [-8.66, 0.95, 45.52], [-8.66, 4.24, 43.96], [-11.74, 5.83, 43.96], [-9.42, 0.1, 43.13], [-0.16, 3.39, 43.13], [-10.17, 2.54, 42.29], [-7.09, 0.95, 42.3], [-7.09, 4.23, 40.73], [-10.17, 5.83, 40.73], [-0.16, 0.1, 39.9], [-9.41, 3.39, 39.9], [-11.74, 2.54, 39.07], [-8.66, 0.95, 39.07], [-8.65, 4.25, 37.5], [-11.73, 5.82, 37.52], [-9.41, 0.12, 36.67], [-0.15, 3.38, 36.68], [-10.16, 2.57, 35.84], [-7.09, 0.94, 35.83], [-7.13, 4.19, 34.23], [-10.2, 5.89, 34.3], [-0.21, 0.07, 33.59], [-9.5, 3.46, 33.48], [-11.76, 2.33, 32.67], [-8.61, 1.14, 32.6]], "relaxed_positions_A": [[-6.16, 1.65, 6.83], [-8.22, 0.16, 8.23], [-8.22, 3.13, 8.23], [-6.17, 4.93, 9.3], [-8.23, 1.64, 10.7], [-6.17, 6.56, 11.86], [-6.17, 3.3, 11.85], [-4.11, 4.93, 13.1], [-6.17, 1.64, 14.29], [-8.23, 0.0, 15.48], [-8.23, 3.29, 15.48], [-6.17, 4.93, 16.66], [-8.23, 1.64, 17.85], [-6.17, 0.0, 19.04], [-6.17, 3.29, 19.04], [-4.11, 4.93, 20.23], [-6.17, 1.64, 21.41], [-8.23, 0.0, 22.6], [-8.23, 3.29, 22.6], [-6.17, 4.93, 23.79], [-8.23, 1.64, 24.97], [-6.12, 0.02, 26.18], [-6.16, 3.33, 26.17], [-4.11, 4.94, 27.42], [-6.2, 1.8, 28.55], [-8.28, 0.07, 29.77], [-8.26, 3.33, 29.52], [-6.08, 5.57, 30.96], [-2.05, 1.65, 6.83], [-4.11, 0.16, 8.23], [-4.11, 3.13, 8.23], [-2.05, 4.93, 9.3], [-4.11, 1.64, 10.7], [-2.06, 6.56, 11.86], [-2.06, 3.3, 11.85], [0.0, 4.93, 13.1], [-2.06, 1.64, 14.29], [-4.11, 0.0, 15.48], [-4.11, 3.29, 15.48], [-2.06, 4.93, 16.66], [-4.11, 1.64, 17.85], [-2.06, 0.0, 19.04], [-2.06, 3.29, 19.04], [0.0, 4.93, 20.23], [-2.06, 1.64, 21.41], [-4.11, 0.0, 22.6], [-4.11, 3.29, 22.6], [-2.06, 4.93, 23.79], [-4.11, 1.64, 24.97], [-2.05, 6.53, 26.21], [-2.11, 3.26, 26.21], [-12.32, 4.8, 27.4], [-1.94, 1.46, 28.64], [-3.76, 6.55, 29.99], [-4.53, 3.45, 29.99], [-2.2, 4.43, 31.0], [-10.27, 1.65, 6.83], [-12.33, 0.16, 8.23], [-12.33, 3.13, 8.23], [-10.28, 4.93, 9.3], [-0.0, 1.64, 10.7], [-10.28, 6.56, 11.86], [-10.28, 3.3, 11.85], [-8.23, 4.93, 13.1], [-10.28, 1.64, 14.29], [-12.34, 0.0, 15.48], [-12.34, 3.29, 15.48], [-10.28, 4.93, 16.66], [-12.34, 1.64, 17.85], [-10.28, 0.0, 19.04], [-10.28, 3.29, 19.04], [-8.23, 4.93, 20.23], [-10.28, 1.64, 21.41], [-12.34, 0.0, 22.6], [-12.34, 3.29, 22.6], [-10.28, 4.93, 23.79], [-12.34, 1.64, 24.97], [-10.32, 6.56, 26.16], [-10.26, 3.26, 26.16], [-8.23, 5.01, 27.31], [-10.33, 1.54, 28.62], [0.03, 6.28, 29.75], [-12.31, 3.14, 29.87], [-10.07, 4.76, 30.94], [-0.93, 4.27, 53.57], [-4.02, 5.8, 53.57], [-6.28, 0.03, 52.58], [-3.19, 3.48, 52.57], [-5.55, 2.54, 51.96], [-2.47, 0.96, 51.97], [-2.47, 4.27, 50.31], [-5.55, 5.81, 50.31], [-3.25, 0.1, 49.51], [-6.33, 3.4, 49.5], [-4.01, 2.55, 48.67], [-0.92, 0.96, 48.68], [-0.92, 4.24, 47.11], [-4.01, 5.84, 47.11], [-6.33, 0.11, 46.28], [-3.25, 3.4, 46.28], [-5.57, 2.55, 45.45], [-2.49, 0.96, 45.45], [-2.49, 4.24, 43.88], [-5.58, 5.84, 43.88], [-3.25, 0.11, 43.05], [-6.33, 3.39, 43.05], [-4.01, 2.55, 42.22], [-0.92, 0.96, 42.22], [-0.92, 4.24, 40.66], [-4.01, 5.84, 40.66], [-6.33, 0.11, 39.83], [-3.25, 3.4, 39.82], [-5.57, 2.55, 38.99], [-2.49, 0.96, 38.99], [-2.49, 4.24, 37.43], [-5.58, 5.83, 37.43], [-3.25, 0.11, 36.6], [-6.34, 3.39, 36.58], [-4.01, 2.55, 35.77], [-0.94, 0.95, 35.8], [-0.92, 4.23, 34.24], [-4.02, 5.83, 34.19], [-6.36, 0.08, 33.44], [-3.22, 3.41, 33.45], [-5.49, 2.46, 32.55], [-2.49, 1.01, 32.59], [-7.1, 4.27, 53.57], [-10.19, 5.8, 53.57], [-0.11, 0.03, 52.58], [-9.36, 3.48, 52.57], [-11.72, 2.54, 51.96], [-8.64, 0.96, 51.97], [-8.64, 4.27, 50.31], [-11.72, 5.81, 50.31], [-9.42, 0.1, 49.51], [-0.17, 3.4, 49.5], [-10.18, 2.55, 48.67], [-7.09, 0.96, 48.68], [-7.09, 4.24, 47.11], [-10.18, 5.84, 47.11], [-0.16, 0.11, 46.28], [-9.42, 3.4, 46.28], [-11.74, 2.55, 45.45], [-8.66, 0.96, 45.45], [-8.66, 4.24, 43.88], [-11.75, 5.84, 43.88], [-9.42, 0.11, 43.05], [-0.16, 3.39, 43.05], [-10.18, 2.55, 42.22], [-7.09, 0.96, 42.22], [-7.09, 4.24, 40.66], [-10.18, 5.84, 40.66], [-0.16, 0.11, 39.83], [-9.42, 3.4, 39.82], [-11.74, 2.55, 38.99], [-8.66, 0.96, 38.99], [-8.65, 4.26, 37.43], [-11.74, 5.83, 37.44], [-9.42, 0.13, 36.59], [-0.16, 3.38, 36.6], [-10.16, 2.57, 35.77], [-7.09, 0.96, 35.77], [-7.12, 4.23, 34.15], [-10.18, 5.88, 34.22], [-0.19, 0.08, 33.51], [-9.49, 3.47, 33.4], [-11.75, 2.37, 32.61], [-8.6, 1.12, 32.52]], "largest_force_eV_per_A": 0.065}, "notes_on_the_results": {"warnings": ["In r²SCAN's narrower gaps the two crystals' bands overlap, so charge that passes between them may make the offsets too small."]}, "run_times": ["structure search with the learned potential PET-MAD and D3 (168 atoms): 245 s on 16 vCPUs (AMD EPYC).", "r²SCAN+rVV10 potentials and edges of a bulk crystal in our DFT code, 2 runs (4 to 12 atoms): 6 to 9 s each on 16 vCPUs (AMD EPYC).", "HSE06 band edges of a bulk crystal in our DFT code, 2 runs (4 to 12 atoms): 14 to 16 s each on 16 vCPUs (AMD EPYC, Intel Xeon).", "r²SCAN+rVV10 relaxation of a slab in our DFT code (168 atoms): 2,827 s on 60 vCPUs (AMD EPYC).", "r²SCAN+rVV10 single point of a slab in our DFT code (168 atoms): 333 s on 60 vCPUs (AMD EPYC).", "r²SCAN+rVV10 relaxation of a slab in our DFT code, 2 runs (84 atoms): 132 to 496 s each on 16 vCPUs (AMD EPYC).", "r²SCAN+rVV10 single point of a slab in our DFT code, 2 runs (84 atoms): 54 to 201 s each on 16 vCPUs (AMD EPYC)."]}